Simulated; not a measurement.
{"series": "On bare monoclinic ZrO₂(-111), MF₄ hands one F to one Zr atom, while the rest of it bonds to an O atom", "what_changes": "the central atom M", "about": "These values are gathered from the members' own records, and the series may have further members that aren't given here. A pair of members is compared in the methods that have both. The methods disagree on it if two put it in opposite orders, each by more than any stated margin, and it's otherwise too close to tell if one is within that margin. Signs are counted likewise. A percentage is null where the mean size is within the margin. Agreement between methods doesn't show that they're right.", "quantities": [{"quantity": "the barrier from the lowest earlier minimum on the surface to the saddle, in eV", "methods_and_checks": ["A model of a step in thermal atomic layer etching. Materials and reagents are varied systematically, so this pair needn't be a known or workable etch. A star marks what is bound to the surface. Each gas is the one written molecule, though some would condense or form dimers, as those of Al and Ga do strongly. Plane-wave PAW DFT on slabs in the DFT code, with no zero-point terms. A learned potential proposed the structures, r²SCAN+rVV10 converged them, and any other method is a single point on those. This sort of step hasn't been checked against measurements on surfaces. RPBE has no dispersion term, so can put a state that dispersion binds, as it does a large adsorbed molecule, far too high. The methods' agreement is therefore also counted without it. A search with twice the effort and another seed led DFT to a highest saddle or a product over 0.1 eV lower in 8 of 28 repeated cases (by up to 1.19 eV), and to another sort of outcome in 3. On bare oxides alone, it found a lower one in 4 of 7. Products in which the halogen has also taken the site of one of the surface's O weren't sought, so the series leave out the few that turned up. "], "members": [{"member": "C", "note": "O* + CF₄ → O–CF₃* + F*. C goes to a bridging O of the same Zr atom.", "r²SCAN+rVV10": 2.1, "HSE06-D3(BJ)": 2.34, "rev-vdW-DF2": 1.92, "RPBE": 2.07, "ωB97M-V": 2.35}, {"member": "S", "note": "O* + SF₄ → O–SF₃* + F*. S goes to a bridging O of the same Zr atom. A path with no barrier was found."}, {"member": "Si", "note": "O* + SiF₄ → O–SiF₃* + F*. Si goes to a bridging O of the same Zr atom. The Si–O bond is already made at the path's start, so its saddle is only a later part's, and an earlier one may lie higher. Its own record lists a doubt.", "r²SCAN+rVV10": 0.13, "HSE06-D3(BJ)": 0.11, "rev-vdW-DF2": 0.08, "RPBE": -0.02, "ωB97M-V": 0.12}, {"member": "Ti", "note": "O* + TiF₄ → O–TiF₃* + F*. Ti goes to a bridging O that isn't bonded to that Zr atom.", "r²SCAN+rVV10": 0.34, "HSE06-D3(BJ)": 0.36, "rev-vdW-DF2": 0.24, "RPBE": 0.1, "ωB97M-V": 0.34}], "agreement": {"margin": 0.03, "all methods but RPBE": {"on_each_member's_sign": {"agree": 3, "disagree": 0}, "on_each_pair's_order": {"agree": 3, "disagree": 0}}, "all methods": {"on_each_member's_sign": {"agree": 2, "disagree": 0, "too_close_to_tell": 1}, "on_each_pair's_order": {"agree": 3, "disagree": 0}}, "HSE06-D3(BJ) against r²SCAN+rVV10": {"on_each_member's_sign": {"agree": 3, "disagree": 0}, "on_each_pair's_order": {"agree": 3, "disagree": 0}, "mean_difference": 0.08, "mean_absolute_difference_as_percent_of_the_mean_size": 10.9, "mean_absolute_difference_in_changes_between_members_as_percent_of_their_mean_size": 13.2}, "rev-vdW-DF2 against r²SCAN+rVV10": {"on_each_member's_sign": {"agree": 3, "disagree": 0}, "on_each_pair's_order": {"agree": 3, "disagree": 0}, "mean_difference": -0.11, "mean_absolute_difference_as_percent_of_the_mean_size": 12.8, "mean_absolute_difference_in_changes_between_members_as_percent_of_their_mean_size": 6.6}, "ωB97M-V against r²SCAN+rVV10": {"on_each_member's_sign": {"agree": 3, "disagree": 0}, "on_each_pair's_order": {"agree": 3, "disagree": 0}, "mean_difference": 0.08, "mean_absolute_difference_as_percent_of_the_mean_size": 10.1, "mean_absolute_difference_in_changes_between_members_as_percent_of_their_mean_size": 13.2}, "RPBE against r²SCAN+rVV10": {"on_each_member's_sign": {"agree": 2, "disagree": 0, "too_close_to_tell": 1}, "on_each_pair's_order": {"agree": 3, "disagree": 0}, "mean_difference": -0.14, "mean_absolute_difference_as_percent_of_the_mean_size": 16.3, "mean_absolute_difference_in_changes_between_members_as_percent_of_their_mean_size": 10.7}}}, {"quantity": "the largest rise on the whole way from the reactants to the products, any desorption included, in eV", "methods_and_checks": ["A model of a step in thermal atomic layer etching. Materials and reagents are varied systematically, so this pair needn't be a known or workable etch. A star marks what is bound to the surface. Each gas is the one written molecule, though some would condense or form dimers, as those of Al and Ga do strongly. Plane-wave PAW DFT on slabs in the DFT code, with no zero-point terms. A learned potential proposed the structures, r²SCAN+rVV10 converged them, and any other method is a single point on those. This sort of step hasn't been checked against measurements on surfaces. RPBE has no dispersion term, so can put a state that dispersion binds, as it does a large adsorbed molecule, far too high. The methods' agreement is therefore also counted without it. A search with twice the effort and another seed led DFT to a highest saddle or a product over 0.1 eV lower in 8 of 28 repeated cases (by up to 1.19 eV), and to another sort of outcome in 3. On bare oxides alone, it found a lower one in 4 of 7. Products in which the halogen has also taken the site of one of the surface's O weren't sought, so the series leave out the few that turned up. "], "members": [{"member": "C", "note": "O* + CF₄ → O–CF₃* + F*. C goes to a bridging O of the same Zr atom.", "r²SCAN+rVV10": 2.1, "HSE06-D3(BJ)": 2.34, "rev-vdW-DF2": 1.92, "RPBE": 2.33, "ωB97M-V": 2.35}, {"member": "S", "note": "O* + SF₄ → O–SF₃* + F*. S goes to a bridging O of the same Zr atom. A path with no barrier was found. The rise from the adsorbed complex is unknown."}, {"member": "Si", "note": "O* + SiF₄ → O–SiF₃* + F*. Si goes to a bridging O of the same Zr atom. The Si–O bond is already made at the path's start, so its saddle is only a later part's, and an earlier one may lie higher. Its own record lists a doubt.", "r²SCAN+rVV10": 0.13, "HSE06-D3(BJ)": 0.11, "rev-vdW-DF2": 0.08, "RPBE": -0.02, "ωB97M-V": 0.12}, {"member": "Ti", "note": "O* + TiF₄ → O–TiF₃* + F*. Ti goes to a bridging O that isn't bonded to that Zr atom.", "r²SCAN+rVV10": 0.34, "HSE06-D3(BJ)": 0.36, "rev-vdW-DF2": 0.24, "RPBE": 0.1, "ωB97M-V": 0.34}], "agreement": {"margin": 0.03, "all methods but RPBE": {"on_each_member's_sign": {"agree": 3, "disagree": 0}, "on_each_pair's_order": {"agree": 3, "disagree": 0}}, "all methods": {"on_each_member's_sign": {"agree": 2, "disagree": 0, "too_close_to_tell": 1}, "on_each_pair's_order": {"agree": 3, "disagree": 0}}, "HSE06-D3(BJ) against r²SCAN+rVV10": {"on_each_member's_sign": {"agree": 3, "disagree": 0}, "on_each_pair's_order": {"agree": 3, "disagree": 0}, "mean_difference": 0.08, "mean_absolute_difference_as_percent_of_the_mean_size": 10.9, "mean_absolute_difference_in_changes_between_members_as_percent_of_their_mean_size": 13.2}, "rev-vdW-DF2 against r²SCAN+rVV10": {"on_each_member's_sign": {"agree": 3, "disagree": 0}, "on_each_pair's_order": {"agree": 3, "disagree": 0}, "mean_difference": -0.11, "mean_absolute_difference_as_percent_of_the_mean_size": 12.8, "mean_absolute_difference_in_changes_between_members_as_percent_of_their_mean_size": 6.6}, "ωB97M-V against r²SCAN+rVV10": {"on_each_member's_sign": {"agree": 3, "disagree": 0}, "on_each_pair's_order": {"agree": 3, "disagree": 0}, "mean_difference": 0.08, "mean_absolute_difference_as_percent_of_the_mean_size": 10.1, "mean_absolute_difference_in_changes_between_members_as_percent_of_their_mean_size": 13.2}, "RPBE against r²SCAN+rVV10": {"on_each_member's_sign": {"agree": 2, "disagree": 0, "too_close_to_tell": 1}, "on_each_pair's_order": {"agree": 3, "disagree": 0}, "mean_difference": -0.0533, "mean_absolute_difference_as_percent_of_the_mean_size": 24.1, "mean_absolute_difference_in_changes_between_members_as_percent_of_their_mean_size": 23.9}}}, {"quantity": "the saddle's energy from the gas, in eV", "methods_and_checks": ["A model of a step in thermal atomic layer etching. Materials and reagents are varied systematically, so this pair needn't be a known or workable etch. A star marks what is bound to the surface. Each gas is the one written molecule, though some would condense or form dimers, as those of Al and Ga do strongly. Plane-wave PAW DFT on slabs in the DFT code, with no zero-point terms. A learned potential proposed the structures, r²SCAN+rVV10 converged them, and any other method is a single point on those. This sort of step hasn't been checked against measurements on surfaces. RPBE has no dispersion term, so can put a state that dispersion binds, as it does a large adsorbed molecule, far too high. The methods' agreement is therefore also counted without it. A search with twice the effort and another seed led DFT to a highest saddle or a product over 0.1 eV lower in 8 of 28 repeated cases (by up to 1.19 eV), and to another sort of outcome in 3. On bare oxides alone, it found a lower one in 4 of 7. Products in which the halogen has also taken the site of one of the surface's O weren't sought, so the series leave out the few that turned up. "], "members": [{"member": "C", "note": "O* + CF₄ → O–CF₃* + F*. C goes to a bridging O of the same Zr atom.", "r²SCAN+rVV10": 1.69, "HSE06-D3(BJ)": 2.06, "rev-vdW-DF2": 1.66, "RPBE": 2.33, "ωB97M-V": 1.94}, {"member": "S", "note": "O* + SF₄ → O–SF₃* + F*. S goes to a bridging O of the same Zr atom. A path with no barrier was found."}, {"member": "Si", "note": "O* + SiF₄ → O–SiF₃* + F*. Si goes to a bridging O of the same Zr atom. The Si–O bond is already made at the path's start, so its saddle is only a later part's, and an earlier one may lie higher. Its own record lists a doubt.", "r²SCAN+rVV10": -1.87, "HSE06-D3(BJ)": -1.86, "rev-vdW-DF2": -1.5, "RPBE": -0.48, "ωB97M-V": -1.96}, {"member": "Ti", "note": "O* + TiF₄ → O–TiF₃* + F*. Ti goes to a bridging O that isn't bonded to that Zr atom.", "r²SCAN+rVV10": -2.63, "HSE06-D3(BJ)": -2.58, "rev-vdW-DF2": -2.1, "RPBE": -0.77, "ωB97M-V": -2.67}], "agreement": {"margin": 0.03, "all methods but RPBE": {"on_each_member's_sign": {"agree": 3, "disagree": 0}, "on_each_pair's_order": {"agree": 3, "disagree": 0}}, "all methods": {"on_each_member's_sign": {"agree": 3, "disagree": 0}, "on_each_pair's_order": {"agree": 3, "disagree": 0}}, "HSE06-D3(BJ) against r²SCAN+rVV10": {"on_each_member's_sign": {"agree": 3, "disagree": 0}, "on_each_pair's_order": {"agree": 3, "disagree": 0}, "mean_difference": 0.143, "mean_absolute_difference_as_percent_of_the_mean_size": 6.9, "mean_absolute_difference_in_changes_between_members_as_percent_of_their_mean_size": 8.3}, "rev-vdW-DF2 against r²SCAN+rVV10": {"on_each_member's_sign": {"agree": 3, "disagree": 0}, "on_each_pair's_order": {"agree": 3, "disagree": 0}, "mean_difference": 0.29, "mean_absolute_difference_as_percent_of_the_mean_size": 15.0, "mean_absolute_difference_in_changes_between_members_as_percent_of_their_mean_size": 13.0}, "ωB97M-V against r²SCAN+rVV10": {"on_each_member's_sign": {"agree": 3, "disagree": 0}, "on_each_pair's_order": {"agree": 3, "disagree": 0}, "mean_difference": 0.04, "mean_absolute_difference_as_percent_of_the_mean_size": 6.1, "mean_absolute_difference_in_changes_between_members_as_percent_of_their_mean_size": 7.9}, "RPBE against r²SCAN+rVV10": {"on_each_member's_sign": {"agree": 3, "disagree": 0}, "on_each_pair's_order": {"agree": 3, "disagree": 0}, "mean_difference": 1.3, "mean_absolute_difference_as_percent_of_the_mean_size": 62.8, "mean_absolute_difference_in_changes_between_members_as_percent_of_their_mean_size": 28.2}}}, {"quantity": "the adsorption energy, in eV", "methods_and_checks": ["A model of a step in thermal atomic layer etching. Materials and reagents are varied systematically, so this pair needn't be a known or workable etch. A star marks what is bound to the surface. Each gas is the one written molecule, though some would condense or form dimers, as those of Al and Ga do strongly. Plane-wave PAW DFT on slabs in the DFT code, with no zero-point terms. A learned potential proposed the structures, r²SCAN+rVV10 converged them, and any other method is a single point on those. This sort of step hasn't been checked against measurements on surfaces. RPBE has no dispersion term, so can put a state that dispersion binds, as it does a large adsorbed molecule, far too high. The methods' agreement is therefore also counted without it. A search with twice the effort and another seed led DFT to a highest saddle or a product over 0.1 eV lower in 8 of 28 repeated cases (by up to 1.19 eV), and to another sort of outcome in 3. On bare oxides alone, it found a lower one in 4 of 7. Products in which the halogen has also taken the site of one of the surface's O weren't sought, so the series leave out the few that turned up. "], "members": [{"member": "C", "note": "O* + CF₄ → O–CF₃* + F*.", "r²SCAN+rVV10": -0.42, "HSE06-D3(BJ)": -0.29, "rev-vdW-DF2": -0.26, "RPBE": 0.27, "ωB97M-V": -0.41}, {"member": "S", "note": "O* + SF₄ → O–SF₃* + F*.", "r²SCAN+rVV10": -0.93, "HSE06-D3(BJ)": -0.77, "rev-vdW-DF2": -0.78, "RPBE": 0.12, "ωB97M-V": -0.83}, {"member": "Si", "note": "O* + SiF₄ → O–SiF₃* + F*. The gas is bound as an adduct, by its Si to the surface's O. Its own record lists a doubt.", "r²SCAN+rVV10": -2.0, "HSE06-D3(BJ)": -1.97, "rev-vdW-DF2": -1.58, "RPBE": -0.46, "ωB97M-V": -2.09}, {"member": "Ti", "note": "O* + TiF₄ → O–TiF₃* + F*. The gas is bound as an adduct, by its Ti to the surface's O.", "r²SCAN+rVV10": -2.97, "HSE06-D3(BJ)": -2.94, "rev-vdW-DF2": -2.35, "RPBE": -0.86, "ωB97M-V": -3.01}], "agreement": {"margin": 0.03, "all methods but RPBE": {"on_each_member's_sign": {"agree": 4, "disagree": 0}, "on_each_pair's_order": {"agree": 6, "disagree": 0}}, "all methods": {"on_each_member's_sign": {"agree": 2, "disagree": 2}, "on_each_pair's_order": {"agree": 6, "disagree": 0}}, "HSE06-D3(BJ) against r²SCAN+rVV10": {"on_each_member's_sign": {"agree": 4, "disagree": 0}, "on_each_pair's_order": {"agree": 6, "disagree": 0}, "mean_difference": 0.0875, "mean_absolute_difference_as_percent_of_the_mean_size": 5.5, "mean_absolute_difference_in_changes_between_members_as_percent_of_their_mean_size": 5.6}, "rev-vdW-DF2 against r²SCAN+rVV10": {"on_each_member's_sign": {"agree": 4, "disagree": 0}, "on_each_pair's_order": {"agree": 6, "disagree": 0}, "mean_difference": 0.338, "mean_absolute_difference_as_percent_of_the_mean_size": 21.4, "mean_absolute_difference_in_changes_between_members_as_percent_of_their_mean_size": 19.2}, "ωB97M-V against r²SCAN+rVV10": {"on_each_member's_sign": {"agree": 4, "disagree": 0}, "on_each_pair's_order": {"agree": 6, "disagree": 0}, "mean_difference": -0.005, "mean_absolute_difference_as_percent_of_the_mean_size": 3.8, "mean_absolute_difference_in_changes_between_members_as_percent_of_their_mean_size": 7.1}, "RPBE against r²SCAN+rVV10": {"on_each_member's_sign": {"agree": 2, "disagree": 2}, "on_each_pair's_order": {"agree": 6, "disagree": 0}, "mean_difference": 1.35, "mean_absolute_difference_as_percent_of_the_mean_size": 85.3, "mean_absolute_difference_in_changes_between_members_as_percent_of_their_mean_size": 54.5}}}, {"quantity": "the reaction energy, in eV", "methods_and_checks": ["A model of a step in thermal atomic layer etching. Materials and reagents are varied systematically, so this pair needn't be a known or workable etch. A star marks what is bound to the surface. Each gas is the one written molecule, though some would condense or form dimers, as those of Al and Ga do strongly. Plane-wave PAW DFT on slabs in the DFT code, with no zero-point terms. A learned potential proposed the structures, r²SCAN+rVV10 converged them, and any other method is a single point on those. This sort of step hasn't been checked against measurements on surfaces. RPBE has no dispersion term, so can put a state that dispersion binds, as it does a large adsorbed molecule, far too high. The methods' agreement is therefore also counted without it. A search with twice the effort and another seed led DFT to a highest saddle or a product over 0.1 eV lower in 8 of 28 repeated cases (by up to 1.19 eV), and to another sort of outcome in 3. On bare oxides alone, it found a lower one in 4 of 7. Products in which the halogen has also taken the site of one of the surface's O weren't sought, so the series leave out the few that turned up. "], "members": [{"member": "C", "note": "O* + CF₄ → O–CF₃* + F*. It's to the lowest product that was found, and not the path's own. In that product the ligand is mainly on another metal atom than the reacting one.", "r²SCAN+rVV10": -2.65, "HSE06-D3(BJ)": -2.4, "rev-vdW-DF2": -2.33, "RPBE": -1.38, "ωB97M-V": -2.71}, {"member": "S", "note": "O* + SF₄ → O–SF₃* + F*. It's to the lowest product that was found, and not the path's own. In that product the ligand is mainly on another metal atom than the reacting one.", "r²SCAN+rVV10": -3.04, "HSE06-D3(BJ)": -2.97, "rev-vdW-DF2": -2.66, "RPBE": -1.55, "ωB97M-V": -3.02}, {"member": "Si", "note": "O* + SiF₄ → O–SiF₃* + F*. It's to the lowest product that was found, and not the path's own. In that product the ligand is mainly on another metal atom than the reacting one. Its own record lists a doubt.", "r²SCAN+rVV10": -2.36, "HSE06-D3(BJ)": -2.24, "rev-vdW-DF2": -1.96, "RPBE": -0.86, "ωB97M-V": -2.46}, {"member": "Ti", "note": "O* + TiF₄ → O–TiF₃* + F*. It's to the lowest product that was found, and not the path's own. In that product the ligand is mainly on another metal atom than the reacting one.", "r²SCAN+rVV10": -3.14, "HSE06-D3(BJ)": -3.13, "rev-vdW-DF2": -2.55, "RPBE": -1.19, "ωB97M-V": -3.19}], "agreement": {"margin": 0.03, "all methods but RPBE": {"on_each_member's_sign": {"agree": 4, "disagree": 0}, "on_each_pair's_order": {"agree": 5, "disagree": 1}}, "all methods": {"on_each_member's_sign": {"agree": 4, "disagree": 0}, "on_each_pair's_order": {"agree": 4, "disagree": 2}}, "HSE06-D3(BJ) against r²SCAN+rVV10": {"on_each_member's_sign": {"agree": 4, "disagree": 0}, "on_each_pair's_order": {"agree": 6, "disagree": 0}, "mean_difference": 0.112, "mean_absolute_difference_as_percent_of_the_mean_size": 4.0, "mean_absolute_difference_in_changes_between_members_as_percent_of_their_mean_size": 28.2}, "rev-vdW-DF2 against r²SCAN+rVV10": {"on_each_member's_sign": {"agree": 4, "disagree": 0}, "on_each_pair's_order": {"agree": 5, "disagree": 1}, "mean_difference": 0.422, "mean_absolute_difference_as_percent_of_the_mean_size": 15.1, "mean_absolute_difference_in_changes_between_members_as_percent_of_their_mean_size": 30.4}, "ωB97M-V against r²SCAN+rVV10": {"on_each_member's_sign": {"agree": 4, "disagree": 0}, "on_each_pair's_order": {"agree": 6, "disagree": 0}, "mean_difference": -0.0475, "mean_absolute_difference_as_percent_of_the_mean_size": 2.1, "mean_absolute_difference_in_changes_between_members_as_percent_of_their_mean_size": 13.6}, "RPBE against r²SCAN+rVV10": {"on_each_member's_sign": {"agree": 4, "disagree": 0}, "on_each_pair's_order": {"agree": 4, "disagree": 2}, "mean_difference": 1.55, "mean_absolute_difference_as_percent_of_the_mean_size": 55.5, "mean_absolute_difference_in_changes_between_members_as_percent_of_their_mean_size": 75.1}}}]}